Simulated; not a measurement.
{"material": "Immm Nb₃B₄(001) on Pnma CaSc₂O₄(001)", "family": "metals on semiconductors and insulators", "design": {"substrate": "CaSc2O4", "film": "Nb3B4", "fit": 1}, "method": "One abrupt interface between two stoichiometric slabs in vacuum, at 0 K, with the film strained to the substrate. Indices are on the axes of each space group's standard setting. Each crystal was relaxed beforehand in r²SCAN+rVV10 in VASP. The learned potential PET-MAD ranked its faces and endings, and with D3 chose the arrangement, and but for magnetic metals and some other magnets set the film's thinning and inner displacements and each slab's far face, which DFT holds as they are. r²SCAN+rVV10 in our DFT code (PAW, 480 eV, dipole correction) relaxed up to 6 Å on each side of the interface, and the same atoms of each slab alone, for up to three pairs of endings. The values are those of the pair with the highest work of separation less the cost of its two cuts, which is the potential's less what the bare slabs gain in DFT. Band edges are those of the unstrained bulk crystals in HSE06, plus any spin–orbit shift from r²SCAN in VASP, lined up by the atoms' potentials in each slab's middle, and followed to the interface along any field there.", "check_against_measurements": {"summary": "The barriers were compared with published measurements on 249 pairs, whatever face was measured and with a pair's two barriers related by its measured gap, and were 0.45 eV off for electrons and 0.53 for holes (root mean square), with the largest misses on wide gaps. Their differences between two substrates under one metal beat predicting none, though for electrons only narrowly without the gaps of over 5 eV, but those between two metals on one substrate didn't: they were 0.44 eV off against 0.38, though 70% of those measured at 0.2 eV or more had the right sign. The works were compared with those of 62 pairs, mostly from liquid drops on ceramics or glass and then raised by 28% (the median by which the solid metals' calculated surface energies exceed their liquids' measured surface tensions), and were 0.76 J/m² too high on average, most of all on nitrides, SiC and diamond, and their differences were worse than predicting none (1.04 against 0.54 J/m²). The dipole is unchecked. Where two metals' barriers were calculated to differ by 0.65 eV or more, the measured difference was typically a third of that, so a ranking of metals is the calculation's, and may not hold in real contacts. The 25 electron barriers that were calculated at 0.6 eV or less, with 1.5 eV or more for holes, were 0.5 eV too low on average. About a fifth of the library was added after this comparison: most of its magnets, ordered alloys and semimetals, every crystal of over 24 atoms, and those with Pr, Nd or a noble gas. Eleven electron barriers with those metals, seven of them Cr's, were then 0.77 eV off, or 0.43 without Cr on BN, which was 2.2 eV too low. Three more were stopped unfinished.", "properties": {"electron barrier": {"bar": "missed, with an error in a change of substrate of 0.63 eV, against a bar of 0.40 and 1.31 for predicting no change", "least_change_taken_as_resolved": "0.65 eV"}, "hole barrier": {"bar": "missed, with an error in a change of substrate of 0.80 eV, against a bar of 0.40 and 1.71 for predicting no change", "least_change_taken_as_resolved": "0.8 eV"}}, "failed": {"a barrier's change between two metals on one substrate": "an error of 0.44 eV, against a bar of 0.40 and 0.38 for predicting no change", "work of separation": "an error in a change of 1.04 J/m², against a bar of 0.45 and 0.54 for predicting no change"}}, "known_limit": "Against measurements of liquid metals on crystals with a gap, this method's works of separation did worse than predicting no change. They are those of ideal, clean faces, and can be many times the measured ones, above all on diamond, SiC and nitrides.", "warnings": ["Only those faces of CaSc₂O₄ that have small cells were tried, so it may have one of lower energy.", "Nothing tests how far the two crystals would react in time, or whether this interface could be grown. Other faces, endings or oxygen contents can give very different values."], "substrate": {"formula": "CaSc2O4", "space_group": "Pnma", "lattice_lengths_A": [9.422, 3.139, 11.103], "face": "(001)", "cells_in_the_ending": 1, "outer_planes_before_relaxing": "O, CaO at 0.6 Å, Sc₂ at 1.2 Å, O at 1.6 Å", "on_the_relaxed_bare_face": "each element's outermost atom lies at a depth of 0.0 Å for O, 0.8 Å for Ca and 0.9 Å for Sc", "hse06_gap_eV": 5.2, "r2scan_rvv10_gap_without_spin_orbit_coupling_eV": 3.99, "spin_orbit_coupling_included": false, "bare_ionisation_energy_eV": 6.77, "bare_electron_affinity_eV": 1.58}, "film": {"formula": "Nb3B4", "space_group": "Immm", "lattice_lengths_A": [3.141, 3.298, 14.069], "face": "(001)", "cells_in_the_ending": 1, "outer_planes_before_relaxing": "Nb, B at 0.7 Å, B at 1.7 Å, Nb at 2.6 Å", "on_the_relaxed_bare_face": "each element's outermost atom lies at a depth of 0.0 Å for Nb and 0.7 Å for B", "note": "The lattice lengths are the unstrained crystal's, and the bare levels the strained film's.", "bare_work_function_eV": 4.27}, "fit": "3 cells of Nb₃B₄(001) on 1 of CaSc₂O₄(001), with [100] along [010], in 29.6 Å² and 98 atoms; the film is strained by −0.1% and −4.8% in the plane and +1.4% along its normal", "values": {"electron_barrier_eV": 1.12, "hole_barrier_eV": 4.08, "work_of_separation_J_per_m2": 2.48, "shortest_distance_across_A": 2.13, "interface_dipole_eV": 1.57}, "standard_errors": {}, "definitions": {"electron_barrier_eV": "The substrate's conduction edge less the Fermi level.", "hole_barrier_eV": "The Fermi level less the substrate's valence edge.", "work_of_separation_J_per_m2": "The energy to part the interface into two relaxed slabs, with the film still strained.", "shortest_distance_across_A": "The shortest distance between an atom of the substrate and one of the film.", "interface_dipole_eV": "How far joining raises the film's levels against the substrate's, from where a common vacuum level puts them."}, "search": ["the learned potential PET-MAD, with D3's dispersion, relaxed 32 placings, and has a work of separation of 2.86 J/m² for this one", "CaSc₂O₄ ends, before relaxing and in one cell of its face, in O, CaO at 0.6 Å, Sc₂ at 1.2 Å, O at 1.6 Å", "Nb₃B₄ ends, before relaxing and in one cell of its face, in Nb, B at 0.7 Å, B at 1.7 Å, Nb at 2.6 Å"], "other_endings": [], "bonding": "shortest distance across 2.13 Å (Nb–O, the film's atom first); contacts within 1.17 times their covalent radii and 0.7 Å of both atoms' shortest: Nb–O 13.5 per nm² at 2.13–2.47 Å, Nb–Sc 3.4 per nm² at 2.97 Å, Nb–Ca 6.8 per nm² at 3.14 Å", "structure": {"cell_A": [[3.139, 0.0, 0.0], [0.0, 9.422, 0.0], [0.0, 0.0, 48.0]], "symbols": "O O Ca Sc Sc O O O O Sc Sc Ca O O O O Ca Sc Sc O O O O Sc Sc Ca O O O O Ca Sc Sc O O O O Sc Sc Ca O O O O Ca Sc Sc O O O O Sc Sc Ca O O Nb B B Nb B B Nb Nb B B Nb B B Nb Nb B B Nb B B Nb Nb B B Nb B B Nb Nb B B Nb B B Nb Nb B B Nb B B Nb", "substrate_atoms": 56, "positions_from_the_learned_potential_A": [[2.36, 0.22, 6.52], [0.79, 6.76, 7.1], [2.36, 2.31, 7.27], [2.36, 5.64, 7.58], [0.79, 8.82, 7.43], [0.79, 4.05, 7.63], [0.79, 1.34, 8.62], [2.36, 8.34, 9.05], [2.36, 5.46, 9.57], [2.36, 0.75, 9.97], [0.79, 4.04, 9.98], [0.78, 7.19, 10.36], [2.36, 2.82, 10.66], [0.79, 0.24, 11.18], [0.78, 4.91, 11.87], [2.35, 7.46, 12.35], [0.78, 2.41, 12.57], [0.78, 8.75, 13.02], [2.35, 5.46, 13.08], [2.35, 0.75, 13.42], [2.35, 3.54, 14.01], [0.78, 5.88, 14.53], [0.78, 8.67, 15.11], [0.78, 3.96, 15.46], [2.35, 0.67, 15.51], [2.35, 7.01, 15.97], [0.78, 1.96, 16.18], [2.35, 4.51, 16.67], [2.35, 9.23, 17.42], [0.78, 6.67, 17.9], [2.35, 2.3, 18.12], [2.35, 5.38, 18.58], [0.78, 8.67, 18.63], [0.78, 3.96, 18.98], [0.78, 1.17, 19.56], [2.35, 8.25, 20.08], [2.35, 5.47, 20.66], [2.35, 0.75, 21.01], [0.78, 4.04, 21.07], [0.78, 7.12, 21.52], [2.35, 2.75, 21.74], [0.78, 0.2, 22.22], [0.78, 4.94, 22.91], [2.35, 7.52, 23.46], [0.78, 2.41, 23.66], [0.78, 8.8, 24.12], [2.35, 5.5, 24.04], [2.35, 0.69, 24.66], [2.35, 3.61, 25.01], [0.79, 5.97, 25.43], [0.78, 8.7, 26.67], [0.78, 4.06, 26.4], [2.35, 0.72, 26.85], [2.35, 6.98, 26.8], [0.78, 2.11, 27.07], [2.36, 4.87, 27.56], [2.35, 3.69, 41.48], [0.78, 2.12, 40.76], [2.35, 2.12, 39.81], [0.78, 3.7, 38.89], [2.35, 2.12, 37.98], [0.78, 5.27, 37.02], [2.35, 3.7, 36.27], [0.78, 2.12, 34.42], [2.35, 3.7, 33.68], [0.78, 3.7, 32.73], [2.35, 5.28, 31.81], [0.78, 3.7, 30.93], [2.35, 3.67, 30.04], [0.78, 5.21, 29.14], [2.35, 0.55, 41.48], [0.78, 8.4, 40.76], [2.35, 8.4, 39.81], [0.78, 0.55, 38.89], [2.35, 8.41, 37.98], [0.78, 2.13, 37.02], [2.35, 0.55, 36.27], [0.78, 8.41, 34.42], [2.35, 0.55, 33.66], [0.78, 0.54, 32.7], [2.35, 2.11, 31.81], [0.78, 0.55, 30.85], [2.35, 0.58, 29.87], [0.78, 2.15, 29.19], [2.35, 6.83, 41.48], [0.78, 5.26, 40.76], [2.35, 5.26, 39.81], [0.78, 6.84, 38.89], [2.35, 5.27, 37.98], [0.78, 8.41, 37.02], [2.35, 6.84, 36.27], [0.78, 5.27, 34.42], [2.35, 6.84, 33.66], [0.78, 6.84, 32.7], [2.35, 8.41, 31.76], [0.78, 6.83, 30.83], [2.35, 6.84, 29.92], [0.78, 8.44, 29.12]], "relaxed_positions_A": [[2.36, 0.22, 6.52], [0.79, 6.76, 7.1], [2.36, 2.31, 7.27], [2.36, 5.64, 7.58], [0.79, 8.82, 7.43], [0.79, 4.05, 7.63], [0.79, 1.34, 8.62], [2.36, 8.34, 9.05], [2.36, 5.46, 9.57], [2.36, 0.75, 9.97], [0.79, 4.04, 9.98], [0.78, 7.19, 10.36], [2.36, 2.82, 10.66], [0.79, 0.24, 11.18], [0.78, 4.91, 11.87], [2.35, 7.46, 12.35], [0.78, 2.41, 12.57], [0.78, 8.75, 13.02], [2.35, 5.46, 13.08], [2.35, 0.75, 13.42], [2.35, 3.54, 14.01], [0.78, 5.88, 14.53], [0.78, 8.67, 15.11], [0.78, 3.96, 15.46], [2.35, 0.67, 15.51], [2.35, 7.01, 15.97], [0.78, 1.96, 16.18], [2.35, 4.51, 16.67], [2.35, 9.23, 17.42], [0.78, 6.67, 17.9], [2.35, 2.3, 18.12], [2.35, 5.38, 18.58], [0.78, 8.67, 18.63], [0.78, 3.96, 18.98], [0.78, 1.17, 19.56], [2.35, 8.25, 20.08], [2.35, 5.47, 20.66], [2.35, 0.75, 21.01], [0.78, 4.04, 21.07], [0.78, 7.12, 21.52], [2.35, 2.75, 21.74], [0.78, 0.2, 22.22], [0.78, 4.96, 22.87], [2.35, 7.52, 23.44], [0.78, 2.38, 23.69], [0.78, 8.78, 24.15], [2.35, 5.49, 24.04], [2.35, 0.67, 24.65], [2.35, 3.6, 24.98], [0.78, 5.97, 25.4], [0.78, 8.69, 26.64], [0.78, 4.05, 26.4], [2.35, 0.7, 26.87], [2.35, 6.97, 26.8], [0.78, 2.1, 27.04], [2.35, 4.88, 27.52], [2.35, 3.69, 41.5], [0.78, 2.12, 40.78], [2.35, 2.12, 39.83], [0.78, 3.69, 38.91], [2.35, 2.12, 38.0], [0.78, 5.26, 37.04], [2.35, 3.69, 36.29], [0.78, 2.12, 34.44], [2.35, 3.69, 33.67], [0.78, 3.7, 32.72], [2.35, 5.27, 31.81], [0.78, 3.69, 30.9], [2.35, 3.66, 30.03], [0.78, 5.2, 29.14], [2.35, 0.55, 41.5], [0.78, 8.4, 40.78], [2.35, 8.4, 39.83], [0.78, 0.55, 38.91], [2.35, 8.4, 38.0], [0.78, 2.12, 37.04], [2.35, 0.55, 36.29], [0.78, 8.4, 34.44], [2.35, 0.54, 33.65], [0.78, 0.54, 32.7], [2.35, 2.11, 31.81], [0.78, 0.56, 30.8], [2.35, 0.58, 29.86], [0.78, 2.17, 29.17], [2.35, 6.83, 41.5], [0.78, 5.26, 40.78], [2.35, 5.26, 39.83], [0.78, 6.83, 38.91], [2.35, 5.26, 38.0], [0.78, 8.4, 37.04], [2.35, 6.83, 36.29], [0.78, 5.26, 34.44], [2.35, 6.84, 33.65], [0.78, 6.84, 32.69], [2.35, 8.4, 31.75], [0.78, 6.83, 30.8], [2.35, 6.84, 29.88], [0.78, 8.43, 29.1]], "largest_force_eV_per_A": 0.052}, "run_times": ["structure search with the learned potential PET-MAD and D3 (98 atoms): 146 s on 16 vCPUs (Intel Xeon).", "r²SCAN+rVV10 potentials and edges of a bulk crystal in our DFT code (28 atoms): 17 s on 16 vCPUs (Intel Xeon).", "HSE06 band edges of a bulk crystal in our DFT code (28 atoms): 17 s on 60 vCPUs (AMD EPYC).", "r²SCAN+rVV10 relaxation of a slab in our DFT code, 2 runs (56 to 98 atoms): 56 to 288 s each on 16 vCPUs (AMD EPYC).", "r²SCAN+rVV10 single point of a slab in our DFT code, 2 runs (56 to 98 atoms): 79 to 177 s each on 16 vCPUs (AMD EPYC, Intel Xeon).", "r²SCAN+rVV10 relaxation of a slab in our DFT code (42 atoms): 108 s on 16 vCPUs (Intel Xeon).", "r²SCAN+rVV10 single point of a slab in our DFT code (42 atoms): 79 s on 16 vCPUs (Intel Xeon)."]}